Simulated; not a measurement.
{"material": "Fm-3m TbTe(100) on Fm-3m PbSe(100)", "family": "metals on semiconductors and insulators", "design": {"substrate": "PbSe", "film": "TbTe", "fit": 1}, "method": "One abrupt interface between two stoichiometric slabs in vacuum, at 0 K, with the film strained to the substrate. Indices are on the axes of each space group's standard setting. Each crystal was relaxed beforehand in r²SCAN+rVV10 in VASP. The learned potential PET-MAD ranked its faces and endings, and with D3 chose the arrangement, and but for magnetic metals and some other magnets set the film's thinning and inner displacements and each slab's far face, which DFT holds as they are. r²SCAN+rVV10 in our DFT code (PAW, 480 eV, dipole correction) relaxed up to 6 Å on each side of the interface, and the same atoms of each slab alone, for up to three pairs of endings. The values are those of the pair with the highest work of separation less the cost of its two cuts, which is the potential's less what the bare slabs gain in DFT. Band edges are those of the unstrained bulk crystals in HSE06, plus any spin–orbit shift, lined up by the atoms' potentials in each slab's middle, and followed to the interface along any field there. The spin–orbit shifts of PbSe are HSE06's own, on that build. They're how far the whole zone's edges move, against the mean potential, when the coupling is turned on.", "check_against_measurements": {"summary": "The barriers were compared with published measurements on 249 pairs, whatever face was measured and with a pair's two barriers related by its measured gap, and were 0.45 eV off for electrons and 0.53 for holes (root mean square), with the largest misses on wide gaps. Their differences between two substrates under one metal beat predicting none, though for electrons only narrowly without the gaps of over 5 eV, but those between two metals on one substrate didn't: they were 0.44 eV off against 0.38, though 70% of those measured at 0.2 eV or more had the right sign. The works were compared with those of 62 pairs, mostly from liquid drops on ceramics or glass and then raised by 28% (the median by which the solid metals' calculated surface energies exceed their liquids' measured surface tensions), and were 0.76 J/m² too high on average, most of all on nitrides, SiC and diamond, and their differences were worse than predicting none (1.04 against 0.54 J/m²). The dipole is unchecked. Where two metals' barriers were calculated to differ by 0.65 eV or more, the measured difference was typically a third of that, so a ranking of metals is the calculation's, and may not hold in real contacts. The 25 electron barriers that were calculated at 0.6 eV or less, with 1.5 eV or more for holes, were 0.5 eV too low on average. About a fifth of the library was added after this comparison: most of its magnets, ordered alloys and semimetals, every crystal of over 24 atoms, and those with Pr, Nd or a noble gas. Eleven electron barriers with those metals, seven of them Cr's, were then 0.77 eV off, or 0.43 without Cr on BN, which was 2.2 eV too low. Three more were stopped unfinished.", "properties": {"electron barrier": {"bar": "missed, with an error in a change of substrate of 0.63 eV, against a bar of 0.40 and 1.31 for predicting no change", "least_change_taken_as_resolved": "0.65 eV"}, "hole barrier": {"bar": "missed, with an error in a change of substrate of 0.80 eV, against a bar of 0.40 and 1.71 for predicting no change", "least_change_taken_as_resolved": "0.8 eV"}}, "failed": {"a barrier's change between two metals on one substrate": "an error of 0.44 eV, against a bar of 0.40 and 0.38 for predicting no change", "work of separation": "an error in a change of 1.04 J/m², against a bar of 0.45 and 0.54 for predicting no change"}}, "known_limit": "Against measurements of liquid metals on crystals with a gap, this method's works of separation did worse than predicting no change. They are those of ideal, clean faces, and can be many times the measured ones, above all on diamond, SiC and nitrides. Where our DFT code holds a lanthanide's 4f shell in the core, it uses pslibrary's PAW files with an added f projector. That projector was set by agreement with VASP, so a repeat in VASP isn't wholly independent. Our DFT code often warns that a k-mesh, which is shifted off Γ, lacks the crystal's symmetry. For 107 bulk crystals with that warning, the HSE06 gaps were within 0.1 eV of VASP's. Its effect on the slabs is untested.", "warnings": ["The 4f electrons of Tb are held in the core, as for a trivalent atom, by pslibrary's PAW files with an added f projector that was set by agreement with VASP.", "Nothing tests how far the two crystals would react in time, or whether this interface could be grown. Other faces, endings or oxygen contents can give very different values."], "caution": "Some of these results are doubtful; see the notes after them.", "substrate": {"formula": "PbSe", "space_group": "Fm-3m", "lattice_lengths_A": [6.145, 6.145, 6.145], "face": "(100)", "cells_in_the_ending": 1, "outer_planes_before_relaxing": "PbSe, PbSe at 3.1 Å", "on_the_relaxed_bare_face": "each element's outermost atom lies at a depth of 0.0 Å for Se and 0.0 Å for Pb", "hse06_gap_eV": 0.15, "r2scan_rvv10_gap_without_spin_orbit_coupling_eV": 0.57, "spin_orbit_coupling_included": true, "bare_ionisation_energy_eV": 4.46, "bare_electron_affinity_eV": 4.3}, "film": {"formula": "TbTe", "space_group": "Fm-3m", "lattice_lengths_A": [6.145, 6.145, 6.145], "face": "(100)", "cells_in_the_ending": 1, "outer_planes_before_relaxing": "TbTe, TbTe at 3.1 Å", "on_the_relaxed_bare_face": "each element's outermost atom lies at a depth of 0.0 Å for Te and 0.7 Å for Tb", "note": "The lattice lengths are the unstrained crystal's, and the bare levels the strained film's.", "bare_work_function_eV": 3.34}, "fit": "1 cell of TbTe(100) on 1 of PbSe(100), with [01-1] along [011], in 18.9 Å² and 24 atoms; the film is strained by +0.0% and +0.0% in the plane and +0.2% along its normal", "values": {"electron_barrier_eV": null, "hole_barrier_eV": null, "work_of_separation_J_per_m2": 0.87, "shortest_distance_across_A": 2.95, "interface_dipole_eV": null}, "standard_errors": {"electron_barrier_eV": null, "hole_barrier_eV": null, "interface_dipole_eV": null}, "definitions": {"electron_barrier_eV": "The substrate's conduction edge less the Fermi level.", "hole_barrier_eV": "The Fermi level less the substrate's valence edge.", "work_of_separation_J_per_m2": "The energy to part the interface into two relaxed slabs, with the film still strained.", "shortest_distance_across_A": "The shortest distance between an atom of the substrate and one of the film.", "interface_dipole_eV": "How far joining raises the film's levels against the substrate's, from where a common vacuum level puts them.", "standard_errors": "Rough allowances for tied endings, a field in a slab, charge in r²SCAN's bands or a semimetal's gap on the k-mesh. They aren't statistical, and leave out the method's own error."}, "search": ["the learned potential PET-MAD, with D3's dispersion, relaxed 32 placings, and has a work of separation of 0.79 J/m² for this one", "PbSe ends, before relaxing and in one cell of its face, in PbSe, PbSe at 3.1 Å", "TbTe ends, before relaxing and in one cell of its face, in TbTe, TbTe at 3.1 Å", "the potential has no spin, and was given Y in place of Tb"], "other_endings": [], "bonding": "shortest distance across 2.95 Å (Tb–Se, the film's atom first); contacts within 1.17 times their covalent radii and 0.7 Å of both atoms' shortest: Tb–Se 5.3 per nm² at 2.95 Å, Te–Pb 5.3 per nm² at 3.23 Å", "structure": {"cell_A": [[4.345, 0.0, 0.0], [0.0, 4.345, 0.0], [0.0, 0.0, 48.0]], "symbols": "Pb Se Pb Se Pb Se Pb Se Pb Se Pb Se Pb Se Pb Se Tb Te Tb Te Tb Te Tb Te", "substrate_atoms": 16, "positions_from_the_learned_potential_A": [[2.17, 2.17, 6.91], [4.34, 4.34, 6.89], [4.34, 4.34, 9.79], [2.17, 2.17, 9.8], [2.17, 2.17, 13.0], [0.0, 0.0, 13.0], [0.0, 0.0, 16.07], [2.17, 2.17, 16.07], [2.17, 2.17, 19.14], [0.0, 0.0, 19.14], [0.0, 0.0, 22.22], [2.17, 2.17, 22.22], [2.17, 2.18, 25.18], [4.34, 0.03, 25.29], [4.34, 4.27, 28.24], [2.17, 1.98, 28.65], [4.3, 4.02, 40.48], [2.13, 1.85, 41.11], [2.13, 1.84, 38.0], [4.3, 4.02, 37.54], [0.03, 4.04, 34.48], [2.2, 1.87, 34.72], [2.17, 1.88, 31.6], [4.34, 4.05, 31.47]], "relaxed_positions_A": [[2.17, 2.17, 6.91], [4.34, 4.34, 6.89], [4.34, 4.34, 9.79], [2.17, 2.17, 9.8], [2.17, 2.17, 13.0], [0.0, 0.0, 13.0], [0.0, 0.0, 16.07], [2.17, 2.17, 16.07], [2.17, 2.17, 19.14], [0.0, 0.0, 19.14], [0.0, 0.0, 22.22], [2.17, 2.17, 22.22], [2.17, 2.15, 25.19], [4.34, -0.02, 25.27], [4.34, 4.24, 28.21], [2.17, 1.94, 28.66], [4.37, 4.05, 40.46], [2.19, 1.87, 41.09], [2.2, 1.87, 37.98], [4.37, 4.04, 37.53], [-0.01, 4.05, 34.48], [2.17, 1.88, 34.73], [2.17, 1.88, 31.62], [4.34, 4.05, 31.44]], "largest_force_eV_per_A": 0.031}, "notes_on_the_results": {"warnings": ["Spin–orbit coupling may close or invert PbSe's gap, so its edges may be out by a few tenths of an eV.", "The Fermi level has reached r²SCAN's own conduction band, whose carriers hold it back, so the barriers are less sure. The edges are read just behind the relaxed atoms.", "The comparison with measurements had no search of the whole zone, and took every spin–orbit shift from r²SCAN, so it doesn't test how the edges of PbSe are found here."], "why_null": "Values of electron_barrier_eV, hole_barrier_eV and interface_dipole_eV that aren't known to be sound are left out."}, "run_times": ["structure search with the learned potential PET-MAD and D3 (24 atoms): 81 s on 16 vCPUs (AMD EPYC).", "r²SCAN+rVV10 potentials and edges of a bulk crystal in our DFT code (2 atoms): 4 s on 16 vCPUs (AMD EPYC).", "HSE06 band edges of a bulk crystal in our DFT code (2 atoms): 6 s on 16 vCPUs (AMD EPYC).", "r²SCAN+rVV10 relaxation of a slab in our DFT code, 3 runs (8 to 24 atoms): 18 to 60 s each on 16 vCPUs (Intel Xeon).", "r²SCAN+rVV10 single point of a slab in our DFT code, 3 runs (8 to 24 atoms): 14 to 93 s each on 16 vCPUs (AMD EPYC, Intel Xeon).", "HSE06 band edges of PbSe, at listed points and over the zone, in our DFT code (2 atoms): 9 s on 16 vCPUs (Intel Xeon).", "HSE06 band edges of PbSe over the zone, without and with spin–orbit coupling, each started from r²SCAN, in our DFT code (2 atoms): 41 s on 16 vCPUs (Intel Xeon)."]}